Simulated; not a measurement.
{"series": "Paramagnetic pairs with C on a site of O in Hf₀.₅Zr₀.₅O₂ in hafnia's polar orthorhombic form, with Hf and Zr in alternate (001) planes, at the charge -1", "what_changes": "its partner (a small v is a vacancy)", "about": "These values are gathered from the members' own records, and the series may have further members that aren't given here. A pair of members is compared in the methods that have both. The methods disagree on it if two put it in opposite orders, each by more than any stated margin, and it's otherwise too close to tell if one is within that margin. Signs are counted likewise. A percentage is null where the mean size is within the margin. Agreement between methods doesn't show that they're right.", "quantities": [{"quantity": "the principal hyperfine coupling of ¹⁷⁷Hf, for the shell and along the axis where it's largest in HSE06, in MHz", "methods_and_checks": ["These are calculated by DFT in VASP, in HSE06, a dielectric-dependent PBE0, r²SCAN and PBEsol, all at HSE06's static structure, with no spin–orbit coupling. Even in the hybrids, a small isotropic part can be off by tens of per cent or more for that reason, as each record's tests on radicals show. Each cell has one k-point. For the same spin density a coupling goes as 1/S. Against measured couplings, HSE06's median error in size was 7% for nuclei other than transition-metal guests' own, which passed our check, and 39% for those, which missed it: d³ and d⁵ ions were too small, and the d⁷ and d⁸ ions of Co, Ni and Cu too large."], "members": [{"member": "C_O, S = 1/2", "note": "on site 3 of O's 4 kinds (2 Hf and 2 Zr at a mean 2.19 Å in the crystal) and site 4 of O's 4 kinds (2 Hf and 2 Zr at a mean 2.19 Å in the crystal); a small coupling of Zr is rough; never the lowest charge", "HSE06": 90.0, "DD-PBE0": 89.5, "r²SCAN": 83.5}, {"member": "Mg_Hf, S = 1/2", "note": "on site 2 of O's 4 kinds (2 Hf and 1 Zr at a mean 2.11 Å in the crystal); a small coupling of Zr is rough", "HSE06": 115.0, "DD-PBE0": 118.0, "r²SCAN": 118.0, "PBEsol": 135.0}, {"member": "Si_Hf, S = 1/2", "note": "on site 4 of O's 4 kinds (2 Hf and 2 Zr at a mean 2.19 Å in the crystal); a small coupling of Zr is rough; never the lowest charge", "HSE06": 87.0, "DD-PBE0": 85.3, "r²SCAN": 81.9, "PBEsol": 73.2}, {"member": "Sr_Hf, S = 1/2", "note": "on site 2 of O's 4 kinds (2 Hf and 1 Zr at a mean 2.11 Å in the crystal); a small coupling of Zr is rough", "HSE06": 13.9, "DD-PBE0": 14.5, "r²SCAN": 10.6, "PBEsol": 16.7}, {"member": "Ti_Hf, S = 1/2", "note": "on site 2 of O's 4 kinds (2 Hf and 1 Zr at a mean 2.11 Å in the crystal); a small coupling of Zr is rough; the PAW file's error in its metal's a is large; never the lowest charge", "HSE06": -7.31, "DD-PBE0": -7.08, "r²SCAN": -11.6, "PBEsol": -5.63}, {"member": "W_Hf, S = 1/2", "note": "on site 1 of O's 4 kinds (1 Hf and 2 Zr at a mean 2.11 Å in the crystal); a small coupling of Zr is rough; the PAW file's error in its metal's a is large", "HSE06": 3.25, "DD-PBE0": 3.24, "r²SCAN": 2.78, "PBEsol": 2.56}, {"member": "v_O, S = 1/2", "note": "on site 1 of O's 4 kinds (1 Hf and 2 Zr at a mean 2.11 Å in the crystal) and site 4 of O's 4 kinds (2 Hf and 2 Zr at a mean 2.19 Å in the crystal); a small coupling of Zr is rough; never the lowest charge", "HSE06": 43.6, "DD-PBE0": 44.0, "r²SCAN": 44.9, "PBEsol": 43.0}]}, {"quantity": "the principal hyperfine coupling of ¹⁷O, for the shell and along the axis where it's largest in HSE06, in MHz", "methods_and_checks": ["These are calculated by DFT in VASP, in HSE06, a dielectric-dependent PBE0, r²SCAN and PBEsol, all at HSE06's static structure, with no spin–orbit coupling. Even in the hybrids, a small isotropic part can be off by tens of per cent or more for that reason, as each record's tests on radicals show. Each cell has one k-point. For the same spin density a coupling goes as 1/S. Against measured couplings, HSE06's median error in size was 7% for nuclei other than transition-metal guests' own, which passed our check, and 39% for those, which missed it: d³ and d⁵ ions were too small, and the d⁷ and d⁸ ions of Co, Ni and Cu too large."], "members": [{"member": "C_O, S = 1/2", "note": "on site 3 of O's 4 kinds (2 Hf and 2 Zr at a mean 2.19 Å in the crystal) and site 4 of O's 4 kinds (2 Hf and 2 Zr at a mean 2.19 Å in the crystal); a small coupling of Zr is rough; never the lowest charge", "HSE06": -9.21, "DD-PBE0": -9.11, "r²SCAN": -10.0, "PBEsol": -8.4}, {"member": "Mg_Hf, S = 1/2", "note": "on site 2 of O's 4 kinds (2 Hf and 1 Zr at a mean 2.11 Å in the crystal); a small coupling of Zr is rough", "HSE06": -56.3, "DD-PBE0": -55.3, "r²SCAN": -64.8, "PBEsol": -50.2}, {"member": "Si_Hf, S = 1/2", "note": "on site 4 of O's 4 kinds (2 Hf and 2 Zr at a mean 2.19 Å in the crystal); a small coupling of Zr is rough; never the lowest charge", "HSE06": -61.6, "DD-PBE0": -60.8, "r²SCAN": -64.1, "PBEsol": -57.1}, {"member": "Sr_Hf, S = 1/2", "note": "on site 2 of O's 4 kinds (2 Hf and 1 Zr at a mean 2.11 Å in the crystal); a small coupling of Zr is rough", "HSE06": -37.5, "DD-PBE0": -36.7, "r²SCAN": -47.2, "PBEsol": -31.3}, {"member": "Ti_Hf, S = 1/2", "note": "on site 2 of O's 4 kinds (2 Hf and 1 Zr at a mean 2.11 Å in the crystal); a small coupling of Zr is rough; the PAW file's error in its metal's a is large; never the lowest charge", "HSE06": -30.6, "DD-PBE0": -30.1, "r²SCAN": -33.6, "PBEsol": -28.6}, {"member": "W_Hf, S = 1/2", "note": "on site 1 of O's 4 kinds (1 Hf and 2 Zr at a mean 2.11 Å in the crystal); a small coupling of Zr is rough; the PAW file's error in its metal's a is large", "HSE06": -11.9, "DD-PBE0": -12.0, "r²SCAN": -17.1, "PBEsol": -11.6}, {"member": "v_O, S = 1/2", "note": "on site 1 of O's 4 kinds (1 Hf and 2 Zr at a mean 2.11 Å in the crystal) and site 4 of O's 4 kinds (2 Hf and 2 Zr at a mean 2.19 Å in the crystal); a small coupling of Zr is rough; never the lowest charge", "HSE06": -22.2, "DD-PBE0": -22.0, "r²SCAN": -23.4, "PBEsol": -20.4}], "agreement": {"margin": 1.0, "all methods": {"on_each_member's_sign": {"agree": 7, "disagree": 0}, "on_each_pair's_order": {"agree": 20, "disagree": 0, "too_close_to_tell": 1}}, "DD-PBE0 against HSE06": {"on_each_member's_sign": {"agree": 7, "disagree": 0}, "on_each_pair's_order": {"agree": 21, "disagree": 0}, "mean_difference": 0.471, "mean_absolute_difference_as_percent_of_the_mean_size": 1.5, "mean_absolute_difference_in_changes_between_members_as_percent_of_their_mean_size": 2.0}, "r²SCAN against HSE06": {"on_each_member's_sign": {"agree": 7, "disagree": 0}, "on_each_pair's_order": {"agree": 20, "disagree": 0, "too_close_to_tell": 1}, "mean_difference": -4.41, "mean_absolute_difference_as_percent_of_the_mean_size": 13.5, "mean_absolute_difference_in_changes_between_members_as_percent_of_their_mean_size": 16.9}, "PBEsol against HSE06": {"on_each_member's_sign": {"agree": 7, "disagree": 0}, "on_each_pair's_order": {"agree": 21, "disagree": 0}, "mean_difference": 3.1, "mean_absolute_difference_as_percent_of_the_mean_size": 9.5, "mean_absolute_difference_in_changes_between_members_as_percent_of_their_mean_size": 11.9}}}, {"quantity": "the principal hyperfine coupling of ⁹¹Zr, for the shell and along the axis where it's largest in HSE06, in MHz", "methods_and_checks": ["These are calculated by DFT in VASP, in HSE06, a dielectric-dependent PBE0, r²SCAN and PBEsol, all at HSE06's static structure, with no spin–orbit coupling. Even in the hybrids, a small isotropic part can be off by tens of per cent or more for that reason, as each record's tests on radicals show. Each cell has one k-point. For the same spin density a coupling goes as 1/S. Against measured couplings, HSE06's median error in size was 7% for nuclei other than transition-metal guests' own, which passed our check, and 39% for those, which missed it: d³ and d⁵ ions were too small, and the d⁷ and d⁸ ions of Co, Ni and Cu too large."], "members": [{"member": "C_O, S = 1/2", "note": "on site 3 of O's 4 kinds (2 Hf and 2 Zr at a mean 2.19 Å in the crystal) and site 4 of O's 4 kinds (2 Hf and 2 Zr at a mean 2.19 Å in the crystal); a small coupling of Zr is rough; never the lowest charge", "HSE06": 12.2, "DD-PBE0": 12.1, "r²SCAN": 13.4, "PBEsol": 11.2}, {"member": "Mg_Hf, S = 1/2", "note": "on site 2 of O's 4 kinds (2 Hf and 1 Zr at a mean 2.11 Å in the crystal); a small coupling of Zr is rough", "HSE06": -54.4, "DD-PBE0": -56.5, "r²SCAN": -53.1, "PBEsol": -69.3}, {"member": "Si_Hf, S = 1/2", "note": "on site 4 of O's 4 kinds (2 Hf and 2 Zr at a mean 2.19 Å in the crystal); a small coupling of Zr is rough; never the lowest charge", "HSE06": -42.7, "DD-PBE0": -41.8, "r²SCAN": -40.5, "PBEsol": -39.0}, {"member": "Sr_Hf, S = 1/2", "note": "on site 2 of O's 4 kinds (2 Hf and 1 Zr at a mean 2.11 Å in the crystal); a small coupling of Zr is rough", "HSE06": -8.05, "DD-PBE0": -8.62, "r²SCAN": -7.65, "PBEsol": -7.83}, {"member": "Ti_Hf, S = 1/2", "note": "on site 2 of O's 4 kinds (2 Hf and 1 Zr at a mean 2.11 Å in the crystal); a small coupling of Zr is rough; the PAW file's error in its metal's a is large; never the lowest charge", "HSE06": -4.63, "DD-PBE0": -4.92, "r²SCAN": -2.35, "PBEsol": -6.43}, {"member": "W_Hf, S = 1/2", "note": "on site 1 of O's 4 kinds (1 Hf and 2 Zr at a mean 2.11 Å in the crystal); a small coupling of Zr is rough; the PAW file's error in its metal's a is large", "HSE06": -14.4, "DD-PBE0": -15.0, "r²SCAN": -13.5, "PBEsol": -17.7}, {"member": "v_O, S = 1/2", "note": "on site 1 of O's 4 kinds (1 Hf and 2 Zr at a mean 2.11 Å in the crystal) and site 4 of O's 4 kinds (2 Hf and 2 Zr at a mean 2.19 Å in the crystal); a small coupling of Zr is rough; never the lowest charge", "HSE06": -201.0, "DD-PBE0": -196.0, "r²SCAN": -189.0, "PBEsol": -191.0}], "agreement": {"margin": 1.0, "all methods": {"on_each_member's_sign": {"agree": 7, "disagree": 0}, "on_each_pair's_order": {"agree": 21, "disagree": 0}}, "DD-PBE0 against HSE06": {"on_each_member's_sign": {"agree": 7, "disagree": 0}, "on_each_pair's_order": {"agree": 21, "disagree": 0}, "mean_difference": 0.32, "mean_absolute_difference_as_percent_of_the_mean_size": 2.8, "mean_absolute_difference_in_changes_between_members_as_percent_of_their_mean_size": 3.2}, "r²SCAN against HSE06": {"on_each_member's_sign": {"agree": 7, "disagree": 0}, "on_each_pair's_order": {"agree": 21, "disagree": 0}, "mean_difference": 2.9, "mean_absolute_difference_as_percent_of_the_mean_size": 6.0, "mean_absolute_difference_in_changes_between_members_as_percent_of_their_mean_size": 5.0}, "PBEsol against HSE06": {"on_each_member's_sign": {"agree": 7, "disagree": 0}, "on_each_pair's_order": {"agree": 21, "disagree": 0}, "mean_difference": -1.01, "mean_absolute_difference_as_percent_of_the_mean_size": 10.4, "mean_absolute_difference_in_changes_between_members_as_percent_of_their_mean_size": 11.7}}}]}